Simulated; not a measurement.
{"series": "Adsorption of the compounds MCl4 on bare monoclinic HfO₂(001)", "what_changes": "the central atom M", "about": "These values are gathered from the members' own records, and the series may have further members that aren't given here. A pair of members is compared in the methods that have both. The methods disagree on it if two put it in opposite orders, each by more than any stated margin, and it's otherwise too close to tell if one is within that margin. Signs are counted likewise. A percentage is null where the mean size is within the margin. Agreement between methods doesn't show that they're right.", "quantities": [{"quantity": "adsorption energy, in eV", "methods_and_checks": ["Plane-wave PAW DFT, with one adsorbate in a periodic slab's cell. A learned potential proposed the poses, r²SCAN+rVV10 relaxed the best, and the other functionals took its lowest structure, which they relaxed again on metals and left as it was elsewhere, so another form may be lower in them. Each value is for the lowest structure found in which the adsorbate stays whole, counted from the clean slab and the free adsorbate, and is negative for binding. A member that reacted in every start, or in effect in its lowest structure, is missing. Reactions weren't searched for and no barrier was calculated, so a member with no remark on a lower product may be only metastable too. Members can also differ in their cell, as each one's coverage shows, and unlike surfaces in their slab's thickness and in how fully they're ended."], "members": [{"member": "SiCl4", "note": "0.9 per nm²; Cl bonded to the surface's Hf at 2.54 Å; counted from a metastable form of the clean slab; its class is unchecked against measurements; its own record has a doubt. ", "r²SCAN+rVV10": -1.94, "rev-vdW-DF2": -1.48, "RPBE-D3": -0.99, "HSE06-D3": -2.21, "ωB97M-V": -2.09}, {"member": "TiCl4", "note": "0.9 per nm²; Ti bonded to the surface's O at 1.75 Å; counted from a metastable form of the clean slab; the search also met a lower product of a reaction, at -4.24 eV in r²SCAN+rVV10; its class is unchecked against measurements", "r²SCAN+rVV10": -3.0, "rev-vdW-DF2": -2.4, "RPBE-D3": -2.03, "HSE06-D3": -3.27, "ωB97M-V": -3.14}, {"member": "ZrCl4", "note": "0.9 per nm²; Zr bonded to the surface's O at 2.00 Å, with 1 Zr–Cl bond much stretched, with 2 Hf–O bonds of the slab opened; counted from a metastable form of the clean slab; its class is unchecked against measurements; its own record has a doubt", "r²SCAN+rVV10": -4.4, "rev-vdW-DF2": -3.67, "RPBE-D3": -3.06, "HSE06-D3": -4.71, "ωB97M-V": -4.65}, {"member": "HfCl4", "note": "0.9 per nm²; Hf bonded to the surface's O at 1.98 Å, with 1 Hf–Cl bond much stretched, with 2 Hf–O bonds of the slab opened; counted from a metastable form of the clean slab; its class is unchecked against measurements; its own record has a doubt", "r²SCAN+rVV10": -4.39, "rev-vdW-DF2": -3.63, "RPBE-D3": -3.02, "HSE06-D3": -4.66, "ωB97M-V": -4.61}], "agreement": {"margin": 0.05, "all methods": {"on_each_member's_sign": {"agree": 4, "disagree": 0}, "on_each_pair's_order": {"agree": 5, "disagree": 0, "too_close_to_tell": 1}}, "rev-vdW-DF2 against r²SCAN+rVV10": {"on_each_member's_sign": {"agree": 4, "disagree": 0}, "on_each_pair's_order": {"agree": 5, "disagree": 0, "too_close_to_tell": 1}, "mean_difference": 0.638, "mean_absolute_difference_as_percent_of_the_mean_size": 18.6, "mean_absolute_difference_in_changes_between_members_as_percent_of_their_mean_size": 11.7}, "RPBE-D3 against r²SCAN+rVV10": {"on_each_member's_sign": {"agree": 4, "disagree": 0}, "on_each_pair's_order": {"agree": 5, "disagree": 0, "too_close_to_tell": 1}, "mean_difference": 1.16, "mean_absolute_difference_as_percent_of_the_mean_size": 33.7, "mean_absolute_difference_in_changes_between_members_as_percent_of_their_mean_size": 18.6}, "HSE06-D3 against r²SCAN+rVV10": {"on_each_member's_sign": {"agree": 4, "disagree": 0}, "on_each_pair's_order": {"agree": 5, "disagree": 0, "too_close_to_tell": 1}, "mean_difference": -0.28, "mean_absolute_difference_as_percent_of_the_mean_size": 8.2, "mean_absolute_difference_in_changes_between_members_as_percent_of_their_mean_size": 1.4}, "ωB97M-V against r²SCAN+rVV10": {"on_each_member's_sign": {"agree": 4, "disagree": 0}, "on_each_pair's_order": {"agree": 5, "disagree": 0, "too_close_to_tell": 1}, "mean_difference": -0.19, "mean_absolute_difference_as_percent_of_the_mean_size": 5.5, "mean_absolute_difference_in_changes_between_members_as_percent_of_their_mean_size": 4.6}}}]}